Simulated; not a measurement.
{"material": "I-42d MgGeP₂(110) on Fd-3m Si(111)", "family": "junctions of semiconductors and insulators", "design": {"substrate": "Si", "film": "MgGeP2", "fit": 1}, "method": "One abrupt interface between two stoichiometric slabs in vacuum, at 0 K, with the film strained to the substrate. Indices are on the axes of each space group's standard setting. Each crystal was relaxed beforehand in r²SCAN+rVV10 in VASP. The learned potential PET-MAD ranked its faces and endings, and with D3 chose the arrangement, and but for magnetic metals and some other magnets set the film's thinning and inner displacements and each slab's far face, which DFT holds as they are. r²SCAN+rVV10 in our DFT code (PAW, 480 eV, dipole correction) relaxed up to 6 Å on each side of the interface, and the same atoms of each slab alone, for up to three pairs of endings. The values are those of the pair with the highest work of separation less the cost of its two cuts, which is the potential's less what the bare slabs gain in DFT. A bare slab of diamond, Si, Ge or SiC is then run again, as a single point, from parallel and opposed spins on its atoms that lack a fourth neighbour. If that lowers it by over 0.02 J/m², the joined cell is run from the same start. A cell that spin lowers by over 0.005 J/m², and leaves with a force of over 0.3 eV/Å, is relaxed again with it, and each cell's lowest state counts. That is done for the first pair of endings, and for any other that trails it by less than the first's bare slabs gain plus 0.15 J/m², and their ranking then counts each joined cell's gain too. Band edges are those of the unstrained bulk crystals in HSE06, plus any spin–orbit shift, lined up by the atoms' potentials in each slab's middle, and followed to the interface along any field there. The spin–orbit shifts of MgGeP₂ are from r²SCAN in VASP.", "check_against_measurements": {"summary": "The valence offsets were compared with published measurements on 103 pairs, whatever face was measured, and the conduction offsets on 40, many of them derived from measured gaps. They were 0.91 and 0.93 eV off (root mean square). Half of the valence offsets were within 0.38 eV, but 19 missed by over 1 eV, and the worst by 3.9 eV. Sorted afterwards, those with a face that is said to be made neutral by a partly filled plane, or with a warning of a field, did no better than predicting no change, and those with a gap of over 6 eV were about 1.2 eV off. The work and the dipole are unchecked. About a fifth of the library was added after this comparison: most of its magnets, ordered alloys and semimetals, every crystal of over 24 atoms, and those with Pr, Nd or a noble gas.", "properties": {"valence offset": {"bar": "missed, with a mean error in a change of 0.92 eV, against a bar of 0.35 and 1.76 for predicting no change", "least_change_taken_as_resolved": "0.95 eV"}, "conduction offset": {"bar": "missed, with a mean error in a change of 0.70 eV, against a bar of 0.35 and 1.42 for predicting no change", "least_change_taken_as_resolved": "0.95 eV"}}}, "known_limit": "Our DFT code often warns that a k-mesh, which is shifted off Γ, lacks the crystal's symmetry. For 107 bulk crystals with that warning, the HSE06 gaps were within 0.1 eV of VASP's. Its effect on the slabs is untested.", "warnings": ["Nothing tests how far the two crystals would react in time, or whether this interface could be grown. Other faces, endings or oxygen contents can give very different values."], "caution": "Some of these results are doubtful; see the notes after them.", "substrate": {"formula": "Si", "space_group": "Fd-3m", "lattice_lengths_A": [5.431, 5.431, 5.431], "face": "(111)", "cells_in_the_ending": 1, "outer_planes_before_relaxing": "Si, Si at 0.8 Å", "hse06_gap_eV": 1.12, "r2scan_rvv10_gap_without_spin_orbit_coupling_eV": 0.72, "spin_orbit_coupling_included": false, "bare_ionisation_energy_eV": 5.17, "bare_electron_affinity_eV": 4.05}, "film": {"formula": "MgGeP2", "space_group": "I-42d", "lattice_lengths_A": [5.746, 5.746, 10.588], "face": "(110)", "cells_in_the_ending": 1, "outer_planes_before_relaxing": "MgGeP₂, MgGeP₂ at 2.2 Å", "on_the_relaxed_bare_face": "each element's outermost atom lies at a depth of 0.0 Å for P, 0.7 Å for Mg and 0.8 Å for Ge", "note": "The lattice lengths are the unstrained crystal's, and the bare levels the strained film's.", "hse06_gap_eV": 2.09, "r2scan_rvv10_gap_without_spin_orbit_coupling_eV": 1.67, "spin_orbit_coupling_included": true, "bare_ionisation_energy_eV": 5.87, "bare_electron_affinity_eV": 3.79}, "fit": "2 cells of MgGeP₂(110) on 7 of Si(111), with [1-1-1] along [1-21], in 89.4 Å² and 191 atoms; the film is strained by +4.3% and −0.4% in the plane and −1.2% along its normal", "values": {"valence_offset_eV": -0.89, "conduction_offset_eV": 0.08, "work_of_separation_J_per_m2": 1.71, "shortest_distance_across_A": 2.23, "interface_dipole_eV": -0.19, "alignment": "between types I and II, as the two conduction edges are nearly level"}, "standard_errors": {}, "definitions": {"valence_offset_eV": "The film's valence edge less the substrate's.", "conduction_offset_eV": "The film's conduction edge less the substrate's.", "work_of_separation_J_per_m2": "The energy to part the interface into two relaxed slabs, with the film still strained.", "shortest_distance_across_A": "The shortest distance between an atom of the substrate and one of the film.", "interface_dipole_eV": "How far joining raises the film's levels against the substrate's, from where a common vacuum level puts them."}, "search": ["the learned potential PET-MAD, with D3's dispersion, relaxed 32 placings, and has a work of separation of 1.84 J/m² for this one", "Si ends, before relaxing and in one cell of its face, in Si, Si at 0.8 Å", "MgGeP₂ ends, before relaxing and in one cell of its face, in MgGeP₂, MgGeP₂ at 2.2 Å", "the far face of Si, away from the interface, is capped with hydrogen, which the count of atoms includes"], "other_endings": [], "bonding": "shortest distance across 2.23 Å (P–Si, the film's atom first); contacts within 1.17 times their covalent radii and 0.7 Å of both atoms' shortest: P–Si 4.5 per nm² at 2.23–2.35 Å, Ge–Si 2.2 per nm² at 2.42–2.53 Å, Mg–Si 1.1 per nm² at 2.54 Å", "structure": {"cell_A": [[0.0, 6.652, 0.0], [-13.441, -3.326, 0.0], [0.0, 0.0, 56.0]], "symbols": "Si Si Si Si Si Si Si Si Si Si Si Si Si Si Si Si H Si Si Si Si Si Si Si Si Si Si Si Si Si Si Si Si H Si Si Si Si Si Si Si Si Si Si Si Si Si Si Si Si H Si Si Si Si Si Si Si Si Si Si Si Si Si Si Si Si H Si Si Si Si Si Si Si Si Si Si Si Si Si Si Si Si H Si Si Si Si Si Si Si Si Si Si Si Si Si Si Si Si H Si Si Si Si Si Si Si Si Si Si Si Si Si Si Si Si H P Mg Ge P P Mg Ge P P Mg Ge P P Mg Ge P P Mg Ge P P Mg Ge P P Mg Ge P P Mg Ge P P Mg Ge P P Mg Ge P P Mg Ge P P Mg Ge P P Mg Ge P P Mg Ge P P Mg Ge P P Mg Ge P P Mg Ge P P Mg Ge P", "substrate_atoms": 119, "positions_from_the_learned_potential_A": [[-11.51, 0.0, 8.12], [-9.59, 1.11, 8.88], [-9.59, 1.11, 11.23], [-11.51, 2.22, 12.0], [-11.52, 2.22, 14.35], [-11.52, -0.0, 15.14], [-11.52, -0.0, 17.49], [-9.6, 1.11, 18.27], [-9.6, 1.11, 20.62], [-11.52, 2.22, 21.41], [-11.52, 2.22, 23.76], [-11.52, -0.0, 24.54], [-11.54, 0.0, 26.93], [-9.59, 1.11, 27.73], [-9.56, 1.1, 30.13], [-11.61, 2.11, 30.76], [-11.51, 0.01, 6.63], [-7.67, 0.0, 8.12], [-5.75, 1.11, 8.88], [-5.75, 1.11, 11.23], [-7.67, 2.22, 12.0], [-7.68, 2.22, 14.35], [-7.68, -0.0, 15.14], [-7.68, -0.0, 17.49], [-5.76, 1.11, 18.27], [-5.76, 1.11, 20.62], [-7.68, 2.22, 21.41], [-7.68, 2.22, 23.76], [-7.68, 0.0, 24.54], [-7.69, 0.01, 26.88], [-5.76, 1.11, 27.63], [-5.69, 1.15, 29.95], [-7.52, 2.33, 30.8], [-7.67, 0.01, 6.63], [-9.59, 3.33, 8.12], [-7.67, 4.44, 8.88], [-7.67, 4.44, 11.23], [-9.59, -1.11, 12.0], [-9.6, -1.11, 14.35], [-9.6, 3.33, 15.14], [-9.6, 3.33, 17.49], [-7.68, 4.43, 18.27], [-7.68, 4.43, 20.62], [-9.6, -1.11, 21.41], [-9.6, -1.11, 23.76], [-9.6, 3.33, 24.54], [-9.62, 3.31, 26.88], [-7.7, 4.43, 27.57], [-7.7, 4.46, 29.87], [-9.56, -1.16, 30.85], [-9.59, 3.33, 6.63], [-3.83, 0.0, 8.12], [-1.91, 1.11, 8.88], [-1.91, 1.11, 11.23], [-3.83, 2.22, 12.0], [-3.84, 2.22, 14.35], [-3.84, -0.0, 15.14], [-3.84, -0.0, 17.49], [-1.92, 1.11, 18.27], [-1.92, 1.11, 20.62], [-3.84, 2.22, 21.41], [-3.84, 2.22, 23.76], [-3.84, -0.0, 24.54], [-3.84, 0.0, 26.88], [-1.91, 1.1, 27.62], [-1.93, 1.12, 29.95], [-3.81, 2.24, 30.81], [-3.83, 0.01, 6.63], [-5.75, 3.33, 8.12], [-3.83, 4.44, 8.88], [-3.83, 4.44, 11.23], [-5.75, -1.11, 12.0], [-5.76, -1.11, 14.35], [-5.76, 3.33, 15.14], [-5.76, 3.33, 17.49], [-3.84, 4.43, 18.27], [-3.84, 4.43, 20.62], [-5.76, -1.11, 21.41], [-5.76, -1.11, 23.76], [-5.76, 3.33, 24.54], [-5.74, 3.34, 26.89], [-3.84, 4.47, 27.72], [-3.89, 4.46, 30.11], [-5.86, -1.05, 30.71], [-5.75, 3.33, 6.63], [-13.43, -3.32, 8.12], [-11.51, -2.21, 8.88], [-11.51, -2.21, 11.23], [-13.43, -1.11, 12.0], [-0.0, 2.22, 14.35], [-13.44, -3.33, 15.14], [-13.44, -3.33, 17.49], [-11.52, -2.22, 18.27], [-11.52, -2.22, 20.62], [0.0, 2.22, 21.41], [0.0, 2.22, 23.76], [-13.44, -3.33, 24.54], [-13.43, 3.29, 26.91], [-11.51, -2.22, 27.68], [-11.5, -2.28, 30.04], [-13.43, -1.28, 30.87], [-13.43, -3.32, 6.63], [-1.91, 3.33, 8.12], [-13.43, 1.11, 8.88], [-13.43, 1.11, 11.23], [-1.91, 5.55, 12.0], [-1.92, 5.54, 14.35], [-1.92, 3.33, 15.14], [-1.92, 3.33, 17.49], [-0.0, 4.43, 18.27], [-0.0, 4.43, 20.62], [-1.92, 5.54, 21.41], [-1.92, 5.54, 23.76], [-1.92, 3.33, 24.54], [-1.95, 3.33, 26.89], [-0.06, 4.39, 27.74], [-0.11, 4.34, 30.14], [-2.01, 5.64, 30.93], [-1.91, 3.33, 6.63], [-2.41, 0.39, 49.37], [-10.21, 0.93, 48.71], [-0.36, 0.15, 48.6], [-12.79, 1.43, 49.04], [-12.6, -1.82, 47.19], [-10.03, -2.13, 47.13], [-13.38, 0.38, 47.04], [-2.31, 3.85, 46.87], [-12.39, 1.35, 45.13], [-13.39, -2.95, 45.0], [-10.02, 1.21, 45.0], [-2.55, 0.66, 44.93], [-2.53, 4.0, 43.11], [-13.39, 0.37, 43.01], [-10.0, -2.11, 43.0], [-12.37, -1.97, 42.88], [-2.29, 0.52, 41.11], [-10.03, 1.2, 40.98], [-13.36, -2.94, 41.0], [-12.61, 1.5, 40.88], [-12.61, -1.82, 39.1], [-10.03, -2.13, 39.0], [-13.36, 0.38, 38.98], [-2.29, 3.85, 38.87], [-12.45, 1.42, 37.07], [-13.39, -2.88, 36.97], [-10.12, 1.32, 37.05], [-2.51, 0.46, 36.79], [-2.57, 3.56, 34.94], [-13.34, 0.68, 34.74], [-10.07, -1.9, 35.0], [-12.4, -1.63, 34.95], [-2.1, 0.01, 33.05], [-9.42, 1.78, 33.11], [-13.25, -2.57, 33.02], [-11.97, 2.12, 32.96], [-9.13, -1.27, 49.37], [-3.49, 2.59, 48.71], [-7.08, -1.51, 48.6], [-6.07, 3.09, 49.04], [-5.88, -0.16, 47.19], [-3.31, -0.47, 47.13], [-6.66, 2.04, 47.04], [-9.03, 2.19, 46.87], [-5.67, 3.01, 45.13], [-6.66, -1.28, 45.0], [-3.3, 2.87, 45.0], [-9.27, -1.01, 44.93], [-9.25, 2.34, 43.11], [-6.67, 2.03, 43.01], [-3.28, -0.45, 43.0], [-5.65, -0.31, 42.88], [-9.01, -1.14, 41.11], [-3.31, 2.87, 40.98], [-6.64, -1.28, 41.0], [-5.89, 3.17, 40.88], [-5.89, -0.16, 39.1], [-3.31, -0.46, 39.0], [-6.64, 2.05, 38.98], [-9.01, 2.19, 38.87], [-5.58, 2.97, 37.08], [-6.62, -1.32, 36.94], [-3.22, 2.72, 37.01], [-9.2, -0.81, 36.83], [-9.2, 2.62, 35.39], [-6.82, 1.82, 35.24], [-3.2, 5.78, 34.94], [-5.53, -0.39, 34.7], [-9.02, -0.82, 33.07], [-4.03, 1.97, 33.34], [-6.69, -1.47, 32.94], [-6.76, 2.83, 32.9]], "relaxed_positions_A": [[-11.51, 0.0, 8.12], [-9.59, 1.11, 8.88], [-9.59, 1.11, 11.23], [-11.51, 2.22, 12.0], [-11.52, 2.22, 14.35], [-11.52, 0.0, 15.14], [-11.52, 0.0, 17.49], [-9.6, 1.11, 18.27], [-9.6, 1.11, 20.62], [-11.52, 2.22, 21.41], [-11.52, 2.22, 23.76], [-11.52, 0.0, 24.54], [-11.54, 0.01, 26.94], [-9.6, 1.12, 27.73], [-9.55, 1.11, 30.13], [-11.6, 2.12, 30.77], [-11.51, 0.01, 6.63], [-7.67, 0.0, 8.12], [-5.75, 1.11, 8.88], [-5.75, 1.11, 11.23], [-7.67, 2.22, 12.0], [-7.68, 2.22, 14.35], [-7.68, 0.0, 15.14], [-7.68, 0.0, 17.49], [-5.76, 1.11, 18.27], [-5.76, 1.11, 20.62], [-7.68, 2.22, 21.41], [-7.68, 2.22, 23.76], [-7.68, 0.0, 24.54], [-7.69, 0.02, 26.88], [-5.76, 1.11, 27.63], [-5.68, 1.14, 29.95], [-7.5, 2.32, 30.79], [-7.67, 0.01, 6.63], [-9.59, 3.33, 8.12], [-7.67, 4.44, 8.88], [-7.67, 4.44, 11.23], [-9.59, -1.11, 12.0], [-9.6, -1.11, 14.35], [-9.6, 3.33, 15.14], [-9.6, 3.33, 17.49], [-7.68, 4.43, 18.27], [-7.68, 4.43, 20.62], [-9.6, -1.11, 21.41], [-9.6, -1.11, 23.76], [-9.6, 3.33, 24.54], [-9.62, 3.31, 26.88], [-7.7, 4.43, 27.57], [-7.69, 4.46, 29.88], [-9.55, -1.15, 30.85], [-9.59, 3.33, 6.63], [-3.83, 0.0, 8.12], [-1.91, 1.11, 8.88], [-1.91, 1.11, 11.23], [-3.83, 2.22, 12.0], [-3.84, 2.22, 14.35], [-3.84, 0.0, 15.14], [-3.84, 0.0, 17.49], [-1.92, 1.11, 18.27], [-1.92, 1.11, 20.62], [-3.84, 2.22, 21.41], [-3.84, 2.22, 23.76], [-3.84, 0.0, 24.54], [-3.83, 0.0, 26.88], [-1.9, 1.11, 27.64], [-1.92, 1.13, 29.96], [-3.8, 2.24, 30.82], [-3.83, 0.01, 6.63], [-5.75, 3.33, 8.12], [-3.83, 4.44, 8.88], [-3.83, 4.44, 11.23], [-5.75, -1.11, 12.0], [-5.76, -1.11, 14.35], [-5.76, 3.33, 15.14], [-5.76, 3.33, 17.49], [-3.84, 4.43, 18.27], [-3.84, 4.43, 20.62], [-5.76, -1.11, 21.41], [-5.76, -1.11, 23.76], [-5.76, 3.33, 24.54], [-5.74, 3.34, 26.89], [-3.84, 4.47, 27.73], [-3.88, 4.45, 30.12], [-5.84, -1.06, 30.72], [-5.75, 3.33, 6.63], [-13.43, -3.32, 8.12], [-11.51, -2.21, 8.88], [-11.51, -2.21, 11.23], [-13.43, -1.11, 12.0], [0.0, 2.22, 14.35], [-13.44, -3.33, 15.14], [-13.44, -3.33, 17.49], [-11.52, -2.22, 18.27], [-11.52, -2.22, 20.62], [0.0, 2.22, 21.41], [0.0, 2.22, 23.76], [-13.44, -3.33, 24.54], [-13.43, 3.3, 26.91], [-11.51, -2.22, 27.69], [-11.5, -2.27, 30.05], [-13.42, -1.25, 30.9], [-13.43, -3.32, 6.63], [-1.91, 3.33, 8.12], [-13.43, 1.11, 8.88], [-13.43, 1.11, 11.23], [-1.91, 5.55, 12.0], [-1.92, 5.54, 14.35], [-1.92, 3.33, 15.14], [-1.92, 3.33, 17.49], [0.0, 4.43, 18.27], [0.0, 4.43, 20.62], [-1.92, 5.54, 21.41], [-1.92, 5.54, 23.76], [-1.92, 3.33, 24.54], [-1.95, 3.33, 26.89], [-0.06, 4.41, 27.75], [-0.11, 4.36, 30.14], [-2.0, 5.64, 30.94], [-1.91, 3.33, 6.63], [-2.41, 0.39, 49.38], [-10.22, 0.92, 48.72], [-0.37, 0.14, 48.61], [-12.8, 1.42, 49.04], [-12.6, -1.83, 47.2], [-10.03, -2.14, 47.13], [-13.39, 0.37, 47.05], [-2.31, 3.84, 46.88], [-12.4, 1.34, 45.14], [-13.39, -2.95, 45.0], [-10.03, 1.2, 45.0], [-2.56, 0.65, 44.93], [-2.54, 3.99, 43.12], [-13.4, 0.36, 43.02], [-10.01, -2.12, 43.0], [-12.38, -1.98, 42.89], [-2.3, 0.52, 41.12], [-10.04, 1.19, 40.99], [-13.37, -2.95, 41.01], [-12.62, 1.5, 40.89], [-12.62, -1.83, 39.11], [-10.04, -2.13, 39.01], [-13.37, 0.38, 38.99], [-2.3, 3.84, 38.88], [-12.46, 1.42, 37.08], [-13.41, -2.88, 36.97], [-10.12, 1.31, 37.04], [-2.52, 0.45, 36.81], [-2.56, 3.55, 34.94], [-13.33, 0.69, 34.73], [-10.09, -1.9, 34.98], [-12.42, -1.64, 34.98], [-2.09, -0.01, 33.06], [-9.4, 1.77, 33.12], [-13.26, -2.58, 33.04], [-11.94, 2.13, 32.97], [-9.13, -1.28, 49.38], [-3.5, 2.58, 48.72], [-7.09, -1.52, 48.61], [-6.08, 3.08, 49.04], [-5.88, -0.17, 47.2], [-3.31, -0.48, 47.13], [-6.67, 2.03, 47.05], [-9.03, 2.18, 46.88], [-5.68, 3.0, 45.14], [-6.67, -1.29, 45.0], [-3.31, 2.86, 45.0], [-9.28, -1.02, 44.93], [-9.26, 2.33, 43.12], [-6.68, 2.02, 43.02], [-3.29, -0.46, 43.0], [-5.66, -0.32, 42.89], [-9.02, -1.15, 41.12], [-3.32, 2.86, 40.99], [-6.65, -1.29, 41.01], [-5.9, 3.16, 40.89], [-5.9, -0.17, 39.11], [-3.32, -0.47, 39.01], [-6.65, 2.04, 38.99], [-9.02, 2.18, 38.88], [-5.58, 2.96, 37.09], [-6.64, -1.33, 36.95], [-3.21, 2.7, 37.01], [-9.24, -0.83, 36.84], [-9.18, 2.62, 35.41], [-6.8, 1.82, 35.23], [-3.22, 5.78, 34.95], [-5.56, -0.4, 34.75], [-9.0, -0.8, 33.08], [-4.0, 1.97, 33.34], [-6.67, -1.47, 32.96], [-6.76, 2.82, 32.9]], "largest_force_eV_per_A": 0.047}, "spins_of_the_dangling_bonds": ["from a start with opposed spins, and in our DFT code's spheres, the 7 atoms with dangling bonds on Si's joining face keep 0.22 to 0.24 µB, of both signs, when it's bare, and next to none in the joined cell", "spin on the dangling bonds of its joining face lowers Si's bare slab by 0.21 J/m², once it's relaxed again", "starting the dangling bonds with spin lowers the joined cell by next to nothing"], "notes_on_the_results": {"warnings": ["Alone, the slab of Si isn't fully reconstructed, and only its spins keep states out of the depths of its gap. Its bare levels, the dipole and the work may therefore be far from a real surface's, and so may the line-up where the crystals hardly bond.", "The slab of MgGeP₂ carries a field, by which its levels are put 0.18 eV lower at the interface than in its middle. The values are less sure for that.", "The joined cell has next to no gap in r²SCAN, so the offsets depend on how the states there are filled.", "The dangling bonds' spins were started only in the collinear ways that the method names, on structures that were found without them. r²SCAN often favours magnetism too much, and the real face may have none."]}, "run_times": ["structure search with the learned potential PET-MAD and D3 (191 atoms): 403 s on 16 vCPUs (AMD EPYC).", "r²SCAN+rVV10 potentials and edges of a bulk crystal in our DFT code, 2 runs (2 to 8 atoms): 5 s each on 16 vCPUs (AMD EPYC, Intel Xeon).", "HSE06 band edges of a bulk crystal in our DFT code, 2 runs (2 to 8 atoms): 6 to 10 s each on 16 vCPUs (AMD EPYC, Intel Xeon).", "r²SCAN+rVV10 relaxation of a slab in our DFT code, 3 runs (72 to 191 atoms): 75 to 278 s each on 16 vCPUs (AMD EPYC).", "r²SCAN+rVV10 single point of a slab in our DFT code, 3 runs (72 to 191 atoms): 38 to 134 s each on 16 vCPUs (AMD EPYC).", "r²SCAN+rVV10 single point of a slab, from further starts of its spins, in our DFT code, 3 runs (119 atoms): 116 to 185 s each on 16 vCPUs (AMD EPYC, Intel Xeon).", "r²SCAN+rVV10 relaxation of a slab, from further starts of its spins, in our DFT code (119 atoms): 866 s on 16 vCPUs (Intel Xeon).", "r²SCAN+rVV10 single point of a slab, from further starts of its spins, in our DFT code (191 atoms): 283 s on 60 vCPUs (Intel Xeon).", "HSE06 band edges of Si, at listed points and over the zone, in our DFT code (2 atoms): 7 s on 16 vCPUs (AMD EPYC).", "HSE06 band edges of MgGeP₂, at listed points and over the zone, in our DFT code (8 atoms): 14 s on 16 vCPUs (AMD EPYC)."]}